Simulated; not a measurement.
{"title": "Ordered monolayers of R–Si(OH)₃ (R = biphenyl-4-yl) on α-quartz SiO₂(0001) with 9.7 geminal silanols per nm²", "method": "Plane-wave PAW DFT in VASP 6.6.1, at 0 K with no vibrations. rev-vdW-DF2 relaxed the structures, and r²SCAN+rVV10, optB88-vdW and BEEF-vdW are single points on those. The three vdW-DFs use VASP's recommended PAW datasets at 500 eV, and r²SCAN+rVV10 harder ones at 600 eV. The single points have real-space projectors, a dipole correction and on a metal a finer mesh of k-points than the relaxations. Smearing is Gaussian, of 0.15 eV on a metal and otherwise 0.03, and energies are extrapolated to none. At each density, rigid molecules with extended chains were packed from random starts, the learned potential PET-MAD-S with D3 relaxed and varied the best of those, and DFT relaxed the lowest few. The free molecule is the lowest of up to four conformers, with its chain extended.", "known_errors": "This kind of calculation missed our marks against measured monolayers, each of which was compared at its measured density, or else at the one with the lowest energy per molecule. For 33 layers the change of work function was off by 0.5 to 0.6 eV (69 to 87%, by the functional), mostly too negative, which is about as poor as guessing one value. Only 8 of those were measured from a clean face, and there rev-vdW-DF2 was off by 0.4 eV (56%). The tilts of 22 were off by 23° (109%), mostly too large. The thicknesses of 13 were off by 18%, and the densities of 18 by 19%, both mostly too small. The energies are unchecked. A second, harder search of 55 random layers found a packing over 0.1 eV lower for 3 of them, by up to 0.3 eV (16%). It moved their changes of work function, which depend strongly on the packing, by about 0.14 eV (12%) on average, and by up to 1.6 eV. Finer k-points moved 16 layers' energies by at most 0.02 eV (0.3% on average). The layer is a perfect crystal with at most three molecules in its cell, on a flat face. So small a cell can space the heads unevenly, which overstates a layer's crowding. A real layer has disordered chains, domains and pinholes, and may rebuild the face, as thiolates do on Cu, Ag and Au by binding adatoms. The search started from the stated form of the head, with acidic protons free to move, so another form may be lower. No barrier to forming the layer, or to its falling apart, was calculated. The energies leave out the entropy that a gas loses on binding, and any solvent, so they don't by themselves say which density forms. Its silanols aren't condensed with each other, as a real silane layer's partly are.", "face": {"name": "α-quartz SiO₂(0001) with 9.7 geminal silanols per nm²", "made": "The slab was cut from the bulk crystal, with five planes of Si. Its lowest layers are held at the bulk's places, and their cut bonds are capped with OH. Its top was annealed with the learned potential PET-MAD-S 1.6, and r²SCAN+rVV10 then chose among several forms. It keeps the lattice constants of r²SCAN+rVV10, and was relaxed again in each layer's own cell."}, "molecule": {"formula": "C₁₂H₁₂O₃Si", "smiles": "O[Si](O)(O)c1ccc(cc1)c1ccccc1", "R": "biphenyl-4-yl"}, "equation": "O–H* + R–Si(OH)₃ → O–Si(OH)₂R* + H₂O", "notation": "* marks what is on the face, and a negative energy is downhill from the clean face and the gas. A tilt is from the face's normal, and the thickness runs from the clean face's highest atom to each molecule's highest, both other than H, and is averaged over the cell's molecules. The change of work function is that of the vacuum level over the face, against that under the slab. It leaves out band bending.", "layers": [{"molecules_per_nm²": 4.87, "area_per_molecule_Å²": 20.5, "molecules_in_the_cell": 2, "k_points": "2×4", "energy_of_the_equation_per_molecule_eV": {"rev-vdW-DF2": -0.83, "r²SCAN+rVV10": -0.99, "optB88-vdW": -1.24, "BEEF-vdW": -0.13}, "energy_per_area_in_rev-vdW-DF2_eV_per_nm²": -4.1, "change_of_work_function_eV": {"rev-vdW-DF2": -1.69, "r²SCAN+rVV10": -1.7, "optB88-vdW": -1.7, "BEEF-vdW": -1.69}, "tilt_of_each_tail_degrees": [16, 21], "thickness_Å": 10.2, "each_molecule's_bonds_to_the_face_Å": ["Si–O 1.66", "Si–O 1.64"], "packings_relaxed_with_the_potential": 80, "DFT's_other_packings_above_it_eV_per_molecule": [0.06, 0.11], "notes_on_the_results": {"doubts": ["One of the face's O has moved by 1.0 Å under the layer, and the values include that change of the face."]}}, {"molecules_per_nm²": 3.25, "area_per_molecule_Å²": 30.8, "molecules_in_the_cell": 2, "k_points": "2×2", "energy_of_the_equation_per_molecule_eV": {"rev-vdW-DF2": -1.03, "r²SCAN+rVV10": -1.11, "optB88-vdW": -1.39, "BEEF-vdW": -0.69}, "energy_per_area_in_rev-vdW-DF2_eV_per_nm²": -3.3, "change_of_work_function_eV": {"rev-vdW-DF2": -1.04, "r²SCAN+rVV10": -1.04, "optB88-vdW": -1.04, "BEEF-vdW": -1.02}, "tilt_of_each_tail_degrees": [49, 28], "thickness_Å": 8.5, "each_molecule's_bonds_to_the_face_Å": ["Si–O 1.64", "Si–O 1.65"], "packings_relaxed_with_the_potential": 80, "DFT's_other_packings_above_it_eV_per_molecule": [0.09, 0.09]}], "between_the_densities": {"molecules_per_nm²_with_the_lowest_energy_per_molecule": {"rev-vdW-DF2": 3.25, "r²SCAN+rVV10": 3.25, "optB88-vdW": 3.25, "BEEF-vdW": 3.25}, "one_density_is_within_0.05_eV_of_the_lowest_in_every_method": true, "energy_of_each_added_molecule_eV": {"from 3.25 to 4.87 per nm²": {"rev-vdW-DF2": -0.4, "r²SCAN+rVV10": -0.7, "optB88-vdW": -0.9, "BEEF-vdW": 1.0}}, "note": "An added molecule's energy is a small difference between two layers, which magnifies their errors several times."}, "structure_of_one_layer": {"molecules_per_nm²": 4.87, "cell_Å": [[-8.279, -1.593, 0.0], [0.92, -4.78, 0.0], [0.0, 0.0, 42.0]], "atoms_Å": ["Si 0.43 -2.22 2.10 held", "O -6.88 -2.67 2.70 held", "O 0.05 -3.24 3.29 held", "Si -1.21 -4.04 3.89 held", "O -5.29 -3.86 4.50", "O -1.93 -3.21 5.10", "Si -5.64 -4.90 5.71", "O -7.12 -4.59 6.31", "O -4.57 -4.72 6.92", "Si -7.86 -3.84 7.55", "O -6.95 -2.69 8.24", "O -4.54 -1.77 8.73", "Si -1.13 -4.21 9.34", "O -7.06 -4.74 1.00 held", "H -7.36 -5.67 1.01 held", "O -0.74 -1.32 1.44 held", "H -1.64 -1.59 1.19 held", "O -6.24 -2.04 10.78", "O -5.23 -4.20 9.65", "H -5.93 -4.67 10.18", "Si -3.25 -5.40 2.10 held", "O -2.28 -4.27 2.70 held", "O -4.55 -1.65 3.29 held", "Si -5.81 -2.45 3.89 held", "O -1.63 -0.68 4.50", "O -6.53 -1.62 5.10", "Si -1.97 -1.71 5.72", "O -3.43 -1.41 6.36", "O -0.89 -1.53 6.92", "Si -3.28 -5.44 7.58", "O -2.38 -4.27 8.29", "O 0.08 -3.37 8.68", "Si -5.74 -2.66 9.34", "O -3.38 -1.56 1.00 held", "H -3.68 -2.48 1.01 held", "O -4.42 -4.51 1.44 held", "H -5.32 -4.77 1.19 held", "O -1.51 -3.57 10.79", "O -1.52 -0.95 9.69", "H -2.21 -1.45 10.22", "Si -7.05 -2.72 12.07", "O -8.59 -2.14 12.06", "O -6.95 -4.32 11.71", "C -6.42 -2.31 13.77", "C -5.36 -3.00 14.38", "C -5.01 -2.76 15.71", "C -5.71 -1.83 16.49", "C -6.76 -1.13 15.88", "C -7.12 -1.37 14.56", "C -5.38 -1.58 17.93", "C -4.84 -0.36 18.35", "C -4.57 -0.12 19.69", "C -4.87 -1.07 20.66", "C -5.42 -2.29 20.25", "C -5.66 -2.54 18.90", "H -9.06 -2.30 11.19", "H -7.50 -5.08 12.04", "H -4.82 -3.76 13.82", "H -4.17 -3.32 16.13", "H -7.32 -0.40 16.47", "H -7.97 -0.82 14.15", "H -4.58 0.40 17.61", "H -4.11 0.83 19.99", "H -4.67 -0.88 21.71", "H -5.65 -3.06 21.00", "H -6.05 -3.51 18.59", "Si -2.61 -3.39 12.00", "O -3.18 -1.91 11.58", "O -3.76 -4.57 11.88", "C -1.94 -3.61 13.72", "C -2.29 -4.79 14.41", "C -1.83 -5.04 15.69", "C -1.00 -4.14 16.38", "C -0.68 -2.94 15.71", "C -1.14 -2.69 14.41", "C -0.54 -4.45 17.76", "C -0.85 -5.67 18.39", "C -0.48 -5.91 19.71", "C 0.25 -4.96 20.43", "C 0.60 -3.77 19.81", "C 0.20 -3.51 18.50", "H -3.92 -1.31 11.87", "H -4.29 -4.52 11.03", "H -2.95 -5.53 13.95", "H -2.12 -5.98 16.16", "H -0.06 -2.17 16.18", "H -0.88 -1.74 13.94", "H -1.40 -6.45 17.86", "H -0.76 -6.86 20.18", "H 0.54 -5.16 21.47", "H 1.17 -3.01 20.36", "H 0.44 -2.55 18.06"]}, "run_times": ["rev-vdW-DF2 relaxation of a molecule in VASP, with the learned potential PET-MAD-S choosing the steps (28 atoms): 680 s on 32 vCPUs (AMD EPYC).", "single points of a molecule in VASP, in rev-vdW-DF2, optB88-vdW, BEEF-vdW (28 atoms): 430 s on 32 vCPUs (AMD EPYC).", "single points of a molecule in VASP, in r²SCAN+rVV10 (28 atoms): 297 s on 32 vCPUs (AMD EPYC).", "rev-vdW-DF2 relaxation of a molecule in VASP, with the learned potential PET-MAD-S choosing the steps (3 atoms): 206 s on 8 vCPUs (AMD EPYC).", "single points of a molecule in VASP, in rev-vdW-DF2, optB88-vdW, BEEF-vdW (3 atoms): 410 s on 8 vCPUs (AMD EPYC).", "single points of a molecule in VASP, in r²SCAN+rVV10 (3 atoms): 295 s on 8 vCPUs (AMD EPYC).", "search over packings with the learned potential PET-MAD-S and D3, 2 runs (92 to 113 atoms): 565 to 913 s each on 32 vCPUs (AMD EPYC, Intel Xeon).", "rev-vdW-DF2 relaxation in VASP, with the learned potential PET-MAD-S choosing the steps, 9 runs (63 to 113 atoms): 730 to 1,688 s each on 32 vCPUs (AMD EPYC, Intel Xeon).", "rev-vdW-DF2 relaxation in VASP, with the learned potential PET-MAD-S choosing the steps, 2 runs (42 atoms): 784 to 1,125 s each on 16 vCPUs (AMD EPYC).", "single points in VASP, in rev-vdW-DF2, optB88-vdW, BEEF-vdW, 3 runs (63 to 113 atoms): 481 to 723 s each on 32 vCPUs (AMD EPYC).", "single points in VASP, in r²SCAN+rVV10, 4 runs (42 to 113 atoms): 358 to 1,204 s each on 32 vCPUs (AMD EPYC).", "single points in VASP, in rev-vdW-DF2, with spin, 2 runs (92 to 113 atoms): 428 to 475 s each on 32 vCPUs (AMD EPYC).", "single points in VASP, in rev-vdW-DF2, optB88-vdW, BEEF-vdW (42 atoms): 574 s on 16 vCPUs (AMD EPYC)."]}